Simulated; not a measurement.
{"series": "Core-level shifts of the host's atoms around a guest on a site of Ga next to a vacancy of As in In₀.₅Ga₀.₅As, with In and Ga in alternate (001) planes (the real alloy is mostly random)", "what_changes": "the guest and the charge, and with them at times the shape or the kind of site", "about": "These values are gathered from the members' own records, and the series may have further members that aren't given here. A pair of members is compared in the methods that have both. The methods disagree on it if two put it in opposite orders, each by more than any stated margin, and it's otherwise too close to tell if one is within that margin. Signs are counted likewise. A percentage is null where the mean size is within the margin. Agreement between methods doesn't show that they're right.", "quantities": [{"quantity": "the As 3d shift of any As that is bonded to H, or else of the defect's own As, or else of the one whose bonds it changes most, or if our count of bonds finds none, of the one within 5.5 Å that has the largest initial-state shift, against its own site in the perfect crystal (or, if it's on none, the mean of the sites), in eV", "methods_and_checks": ["Each is a ΔSCF shift in VASP, with a whole core hole, on r²SCAN's structure in a cell of 216 sites, and is positive for a higher binding energy. A small v is a vacancy. This method missed its lab check: r²SCAN's shifts of hosts' atoms were a mean 56% off those measured for the same bonds at surfaces, at interfaces and in films, mostly too large at charged defects and too small at neutral ones, and its shifts of guests were 89% off. That of Si–H in silicon had the wrong sign, and no metal's line was checked. This PAW file for As freezes the shallow 3d shell that holds the hole, which can put its shifts off, above all beside O or F. With one k-point, atoms that should be alike beside a deep defect in silicon can differ in their places and shifts, and the most shifted of them is the one given. This host's narrow gap probably gives it the same error."], "members": [{"member": "Be_Ga–v_As(+2)", "note": "The As is on or near a site of its own, 2.2 Å from the nearest part of the defect, and has 1 Be at 2.21 Å, 1 Ga at 2.48 Å and 2 In at 2.62 Å.", "r²SCAN": 0.2, "HSE06": 0.2, "PBEsol": 0.19}, {"member": "Be_Ga–v_As(0)", "note": "The As is on or near a site of its own, 2.2 Å from the nearest part of the defect, and has 1 Be at 2.21 Å, 1 Ga at 2.46 Å and 2 In at 2.62 Å. Another As's initial-state shift in r²SCAN is the other way, +0.21 eV against this one's -0.28.", "r²SCAN": -0.19, "HSE06": -0.2, "PBEsol": -0.18}, {"member": "Si_Ga–v_As(0)", "note": "The As is on or near a site of its own, 2.5 Å from the nearest part of the defect, and has 1 Si at 2.47 Å, 1 Ga at 2.49 Å and 2 In at 2.63 to 2.64 Å. Another As's initial-state shift in r²SCAN is the other way, -0.16 eV against this one's +0.10.", "r²SCAN": 0.05, "HSE06": 0.04, "PBEsol": 0.05}, {"member": "Zn_Ga–v_As(+2)", "note": "The As is on or near a site of its own, 2.4 Å from the nearest part of the defect, and has 1 Zn at 2.40 Å, 1 Ga at 2.45 Å and 2 In at 2.61 to 2.64 Å.", "r²SCAN": 0.21, "HSE06": 0.2, "PBEsol": 0.21}, {"member": "Zn_Ga–v_As(0)", "note": "The As is on or near a site of its own, 2.4 Å from the nearest part of the defect, and has 1 Zn at 2.39 Å, 1 Ga at 2.45 Å and 2 In at 2.61 Å. Another As's initial-state shift in r²SCAN is the other way, +0.22 eV against this one's -0.28.", "r²SCAN": -0.24, "HSE06": -0.26, "PBEsol": -0.22}], "agreement": {"margin": 0.1, "all methods": {"on_each_member's_sign": {"agree": 4, "disagree": 0, "too_close_to_tell": 1}, "on_each_pair's_order": {"agree": 8, "disagree": 0, "too_close_to_tell": 2}}, "HSE06 against r²SCAN": {"on_each_member's_sign": {"agree": 4, "disagree": 0, "too_close_to_tell": 1}, "on_each_pair's_order": {"agree": 8, "disagree": 0, "too_close_to_tell": 2}, "mean_difference": -0.01, "mean_absolute_difference_as_percent_of_the_mean_size": 5.6, "mean_absolute_difference_in_changes_between_members_as_percent_of_their_mean_size": 3.1}, "PBEsol against r²SCAN": {"on_each_member's_sign": {"agree": 4, "disagree": 0, "too_close_to_tell": 1}, "on_each_pair's_order": {"agree": 8, "disagree": 0, "too_close_to_tell": 2}, "mean_difference": 0.004, "mean_absolute_difference_as_percent_of_the_mean_size": 4.5, "mean_absolute_difference_in_changes_between_members_as_percent_of_their_mean_size": 5.4}}}, {"quantity": "the In 3d shift of the defect's own In, or else of the one whose bonds it changes most, or if our count of bonds finds none, of the one within 5.5 Å that has the largest initial-state shift, against its own site in the perfect crystal (or, if it's on none, the mean of the sites), in eV", "methods_and_checks": ["Each is a ΔSCF shift in VASP, with a whole core hole, on r²SCAN's structure in a cell of 216 sites, and is positive for a higher binding energy. A small v is a vacancy. This method missed its lab check: r²SCAN's shifts of hosts' atoms were a mean 56% off those measured for the same bonds at surfaces, at interfaces and in films, mostly too large at charged defects and too small at neutral ones, and its shifts of guests were 89% off. That of Si–H in silicon had the wrong sign, and no metal's line was checked. With one k-point, atoms that should be alike beside a deep defect in silicon can differ in their places and shifts, and the most shifted of them is the one given. This host's narrow gap probably gives it the same error."], "members": [{"member": "Be_Ga–v_As(+2)", "note": "The In is on or near a site of its own, 3.1 Å from the nearest part of the defect, and has 3 As at 2.57 to 2.58 Å. With the hole the lowest empty level lies only 0.19 eV in r²SCAN and 0.10 eV in PBEsol above the highest filled one, at this k-point. So some charge may have fallen towards that hole, or another final state may lie close by, and this shift is less sure.", "r²SCAN": 0.97, "HSE06": 1.05, "PBEsol": 0.89}, {"member": "Be_Ga–v_As(0)", "note": "The In is on or near a site of its own, 2.1 Å from the nearest part of the defect, and has 3 As at 2.68 to 2.75 Å and 1 In at 3.02 Å.", "r²SCAN": -0.06, "HSE06": -0.03, "PBEsol": -0.07}, {"member": "Si_Ga–v_As(0)", "note": "The In is on or near a site of its own, 2.1 Å from the nearest part of the defect, and has 3 As at 2.69 to 2.76 Å and 1 In at 2.95 Å. With the hole the far atoms feel only part of the charge that they do of a hole in the perfect crystal (70% in PBEsol). So some charge may have fallen towards that hole, or another final state may lie close by, and this shift is less sure.", "r²SCAN": -0.15, "HSE06": -0.12, "PBEsol": -0.13}, {"member": "Zn_Ga–v_As(+2)", "note": "The In is on or near a site of its own, 3.1 Å from the nearest part of the defect, and has 3 As at 2.57 to 2.58 Å. With the hole the lowest empty level lies only 0.19 eV in r²SCAN and 0.11 eV in PBEsol above the highest filled one, at this k-point. So some charge may have fallen towards that hole, or another final state may lie close by, and this shift is less sure.", "r²SCAN": 0.98, "HSE06": 1.06, "PBEsol": 0.9}, {"member": "Zn_Ga–v_As(0)", "note": "The In is on or near a site of its own, 2.1 Å from the nearest part of the defect, and has 3 As at 2.69 to 2.75 Å and 1 In at 3.03 Å.", "r²SCAN": -0.04, "HSE06": 0.0, "PBEsol": -0.05}], "agreement": {"margin": 0.1, "all methods": {"on_each_member's_sign": {"agree": 3, "disagree": 0, "too_close_to_tell": 2}, "on_each_pair's_order": {"agree": 6, "disagree": 0, "too_close_to_tell": 4}}, "HSE06 against r²SCAN": {"on_each_member's_sign": {"agree": 3, "disagree": 0, "too_close_to_tell": 2}, "on_each_pair's_order": {"agree": 7, "disagree": 0, "too_close_to_tell": 3}, "mean_difference": 0.052, "mean_absolute_difference_as_percent_of_the_mean_size": 11.8, "mean_absolute_difference_in_changes_between_members_as_percent_of_their_mean_size": 4.6}, "PBEsol against r²SCAN": {"on_each_member's_sign": {"agree": 3, "disagree": 0, "too_close_to_tell": 2}, "on_each_pair's_order": {"agree": 6, "disagree": 0, "too_close_to_tell": 4}, "mean_difference": -0.032, "mean_absolute_difference_as_percent_of_the_mean_size": 9.1, "mean_absolute_difference_in_changes_between_members_as_percent_of_their_mean_size": 8.2}}}]}